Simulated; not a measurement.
{"series": "added HX (5.5 per nm²), on a rearranged form of amorphous SiO₂ with OH", "what_changes": "the halogen X", "about": "These values are gathered from the members' own records, and the series may have further members that aren't given here. A pair of members is compared in the methods that have both. The methods disagree on it if two put it in opposite orders, each by more than any stated margin, and it's otherwise too close to tell if one is within that margin. Signs are counted likewise. A percentage is null where the mean size is within the margin. Agreement between methods doesn't show that they're right.", "quantities": [{"quantity": "the mean energy of HX(g) → HX(surface, split or whole), in eV", "methods_and_checks": ["r²SCAN+rVV10, on the lowest structures that a search on learned potentials and DFT's relaxations found. A mean or a change counts from the starting surface. RPBE, rev-vdW-DF2 and HSE06 are single points on the r²SCAN+rVV10 structures and lattice, and of those only rev-vdW-DF2 has dispersion. The cell keeps the untreated lattice, so a modified layer can be strained. Energies have no zero-point, thermal or spin–orbit terms, and none is a barrier. These values haven't been checked against measurements. The starting surface is a rearranged form, which a search with nothing added found below the surface as it was first made."], "members": [{"member": "F", "note": "Back bonds broken in the cell: 6. Added atoms that lie beneath a neighbour, other than H on N, O or a halogen: 0. Atoms other than H, N, O, S and halogens that lie over 1.2 Å from the starting places that they best match: 3 Si (up to 2.3 Å). Still whole: 0 of the 8 HF. These changes count from the rearranged start. Of the back bonds of the surface as it was first made it breaks fewer (4), so some may only undo that rearrangement. New bonds to the starting surface's terminal groups aren't counted, though those can take part. Formed, and still on the surface: 3 H₂O and 1 H₃O⁺.", "r²SCAN+rVV10": -0.96, "RPBE": -0.54, "rev-vdW-DF2": -0.85, "HSE06": -0.75}, {"member": "Cl", "note": "Back bonds broken in the cell: 3. Added atoms that lie beneath a neighbour, other than H on N, O or a halogen: 0. Atoms other than H, N, O, S and halogens that lie over 1.2 Å from the starting places that they best match: 1 Si (up to 1.9 Å). Still whole: 3 of the 8 HCl. New bonds to the starting surface's terminal groups aren't counted, though those can take part. Formed, and still on the surface: 1 H₂O and 1 H₃O⁺.", "r²SCAN+rVV10": -0.46, "RPBE": -0.05, "rev-vdW-DF2": -0.41, "HSE06": -0.24}], "agreement": {"margin": 0.03, "all methods": {"on_each_member's_sign": {"agree": 2, "disagree": 0}, "on_each_pair's_order": {"agree": 1, "disagree": 0}}, "RPBE against r²SCAN+rVV10": {"on_each_member's_sign": {"agree": 2, "disagree": 0}, "on_each_pair's_order": {"agree": 1, "disagree": 0}, "mean_difference": 0.415, "mean_absolute_difference_as_percent_of_the_mean_size": 58.5, "mean_absolute_difference_in_changes_between_members_as_percent_of_their_mean_size": 2.0}, "rev-vdW-DF2 against r²SCAN+rVV10": {"on_each_member's_sign": {"agree": 2, "disagree": 0}, "on_each_pair's_order": {"agree": 1, "disagree": 0}, "mean_difference": 0.08, "mean_absolute_difference_as_percent_of_the_mean_size": 11.3, "mean_absolute_difference_in_changes_between_members_as_percent_of_their_mean_size": 12.0}, "HSE06 against r²SCAN+rVV10": {"on_each_member's_sign": {"agree": 2, "disagree": 0}, "on_each_pair's_order": {"agree": 1, "disagree": 0}, "mean_difference": 0.215, "mean_absolute_difference_as_percent_of_the_mean_size": 30.3, "mean_absolute_difference_in_changes_between_members_as_percent_of_their_mean_size": 2.0}}}, {"quantity": "the rise of the vacuum level over the slab's inside, in eV", "methods_and_checks": ["r²SCAN+rVV10, on the lowest structures that a search on learned potentials and DFT's relaxations found. A mean or a change counts from the starting surface. RPBE, rev-vdW-DF2 and HSE06 are single points on the r²SCAN+rVV10 structures and lattice, and of those only rev-vdW-DF2 has dispersion. The cell keeps the untreated lattice, so a modified layer can be strained. Energies have no zero-point, thermal or spin–orbit terms, and none is a barrier. These values haven't been checked against measurements. The starting surface is a rearranged form, which a search with nothing added found below the surface as it was first made. A rebuilt layer's shift of levels depends on the structure that its search ended in, which all the methods share. In 76 such layers a second search moved it by a mean 22% (0.24 eV) in r²SCAN+rVV10, and by up to 2 eV, with a change of sign. It moved 78 plain overlayers' shifts by a mean 4%, and seven of those by 0.05 to 0.5 eV."], "members": [{"member": "F", "r²SCAN+rVV10": 0.66, "RPBE": 0.62, "rev-vdW-DF2": 0.64, "HSE06": 0.66}, {"member": "Cl", "r²SCAN+rVV10": 1.06, "RPBE": 1.07, "rev-vdW-DF2": 1.01, "HSE06": 1.06}], "agreement": {"margin": 0.03, "all methods": {"on_each_member's_sign": {"agree": 2, "disagree": 0}, "on_each_pair's_order": {"agree": 1, "disagree": 0}}, "RPBE against r²SCAN+rVV10": {"on_each_member's_sign": {"agree": 2, "disagree": 0}, "on_each_pair's_order": {"agree": 1, "disagree": 0}, "mean_difference": -0.015, "mean_absolute_difference_as_percent_of_the_mean_size": 2.9, "mean_absolute_difference_in_changes_between_members_as_percent_of_their_mean_size": 12.5}, "rev-vdW-DF2 against r²SCAN+rVV10": {"on_each_member's_sign": {"agree": 2, "disagree": 0}, "on_each_pair's_order": {"agree": 1, "disagree": 0}, "mean_difference": -0.035, "mean_absolute_difference_as_percent_of_the_mean_size": 4.1, "mean_absolute_difference_in_changes_between_members_as_percent_of_their_mean_size": 7.5}, "HSE06 against r²SCAN+rVV10": {"on_each_member's_sign": {"agree": 2, "disagree": 0}, "on_each_pair's_order": {"agree": 1, "disagree": 0}, "mean_difference": 0.0, "mean_absolute_difference_as_percent_of_the_mean_size": 0.0, "mean_absolute_difference_in_changes_between_members_as_percent_of_their_mean_size": 0.0}}}, {"quantity": "the energy to take off SiX₄(g), in eV", "methods_and_checks": ["r²SCAN+rVV10. Each value is one local removal from the lowest structure that a search found, with ligands from within 5 Å. What stays behind was only relaxed, so a value is an upper bound, and can jump by several eV between members with the atom that was within reach and how well its hole heals. All the methods share those structures, so their agreement doesn't make such a jump a trend in etching. None has been checked against a measurement. RPBE, rev-vdW-DF2 and HSE06 are single points on the r²SCAN+rVV10 structures and lattice, and of those only rev-vdW-DF2 has dispersion. The cell keeps the untreated lattice, so a modified layer can be strained. Energies have no zero-point, thermal or spin–orbit terms, and none is a barrier."], "members": [{"member": "F", "note": "Bonds cut: 2 Si–O and 1 Si–F. It had 3 of its 4 ligands, and took 1 from other atoms.", "r²SCAN+rVV10": 2.74, "RPBE": 1.3, "rev-vdW-DF2": 2.35, "HSE06": 2.05}, {"member": "Cl", "note": "Bonds cut: 2 Si–O and 2 Cl–H. It had 2 of its 4 ligands, and took 2 from other atoms.", "r²SCAN+rVV10": 1.85, "RPBE": 0.36, "rev-vdW-DF2": 1.69, "HSE06": 1.03}], "agreement": {"margin": 0.03, "all methods": {"on_each_member's_sign": {"agree": 2, "disagree": 0}, "on_each_pair's_order": {"agree": 1, "disagree": 0}}, "RPBE against r²SCAN+rVV10": {"on_each_member's_sign": {"agree": 2, "disagree": 0}, "on_each_pair's_order": {"agree": 1, "disagree": 0}, "mean_difference": -1.47, "mean_absolute_difference_as_percent_of_the_mean_size": 63.8, "mean_absolute_difference_in_changes_between_members_as_percent_of_their_mean_size": 5.6}, "rev-vdW-DF2 against r²SCAN+rVV10": {"on_each_member's_sign": {"agree": 2, "disagree": 0}, "on_each_pair's_order": {"agree": 1, "disagree": 0}, "mean_difference": -0.275, "mean_absolute_difference_as_percent_of_the_mean_size": 12.0, "mean_absolute_difference_in_changes_between_members_as_percent_of_their_mean_size": 25.8}, "HSE06 against r²SCAN+rVV10": {"on_each_member's_sign": {"agree": 2, "disagree": 0}, "on_each_pair's_order": {"agree": 1, "disagree": 0}, "mean_difference": -0.755, "mean_absolute_difference_as_percent_of_the_mean_size": 32.9, "mean_absolute_difference_in_changes_between_members_as_percent_of_their_mean_size": 14.6}}}, {"quantity": "the energy to take off H₂O(g), in eV", "methods_and_checks": ["r²SCAN+rVV10. Each value is one local removal from the lowest structure that a search found, with ligands from within 5 Å. What stays behind was only relaxed, so a value is an upper bound, and can jump by several eV between members with the atom that was within reach and how well its hole heals. All the methods share those structures, so their agreement doesn't make such a jump a trend in etching. None has been checked against a measurement. RPBE, rev-vdW-DF2 and HSE06 are single points on the r²SCAN+rVV10 structures and lattice, and of those only rev-vdW-DF2 has dispersion. The cell keeps the untreated lattice, so a modified layer can be strained. Energies have no zero-point, thermal or spin–orbit terms, and none is a barrier."], "members": [{"member": "F", "note": "Bonds cut: none. It had 2 of its 2 ligands already.", "r²SCAN+rVV10": 0.64, "RPBE": 0.17, "rev-vdW-DF2": 0.57, "HSE06": 0.38}, {"member": "Cl", "note": "Bonds cut: 1 Si–O and 1 Cl–H. It had 1 of its 2 ligands, and took 1 from other atoms.", "r²SCAN+rVV10": 0.89, "RPBE": 0.43, "rev-vdW-DF2": 0.81, "HSE06": 0.67}], "agreement": {"margin": 0.03, "all methods": {"on_each_member's_sign": {"agree": 2, "disagree": 0}, "on_each_pair's_order": {"agree": 1, "disagree": 0}}, "RPBE against r²SCAN+rVV10": {"on_each_member's_sign": {"agree": 2, "disagree": 0}, "on_each_pair's_order": {"agree": 1, "disagree": 0}, "mean_difference": -0.465, "mean_absolute_difference_as_percent_of_the_mean_size": 60.8, "mean_absolute_difference_in_changes_between_members_as_percent_of_their_mean_size": 4.0}, "rev-vdW-DF2 against r²SCAN+rVV10": {"on_each_member's_sign": {"agree": 2, "disagree": 0}, "on_each_pair's_order": {"agree": 1, "disagree": 0}, "mean_difference": -0.075, "mean_absolute_difference_as_percent_of_the_mean_size": 9.8, "mean_absolute_difference_in_changes_between_members_as_percent_of_their_mean_size": 4.0}, "HSE06 against r²SCAN+rVV10": {"on_each_member's_sign": {"agree": 2, "disagree": 0}, "on_each_pair's_order": {"agree": 1, "disagree": 0}, "mean_difference": -0.24, "mean_absolute_difference_as_percent_of_the_mean_size": 31.4, "mean_absolute_difference_in_changes_between_members_as_percent_of_their_mean_size": 16.0}}}]}